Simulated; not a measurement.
{"material": "Fd-3m Si(100) on I4/mcm KN₃(001)", "family": "junctions of semiconductors and insulators", "design": {"substrate": "KN3", "film": "Si", "fit": 1}, "method": "One abrupt interface between two stoichiometric slabs in vacuum, at 0 K, with the film strained to the substrate. Indices are on the axes of each space group's standard setting. Each crystal was relaxed beforehand in r²SCAN+rVV10 in VASP. The learned potential PET-MAD ranked its faces and endings, and with D3 chose the arrangement, and but for magnetic metals and some other magnets set the film's thinning and inner displacements and each slab's far face, which DFT holds as they are. r²SCAN+rVV10 in our DFT code (PAW, 480 eV, dipole correction) relaxed up to 6 Å on each side of the interface, and the same atoms of each slab alone, for up to three pairs of endings. The values are those of the pair with the highest work of separation less the cost of its two cuts, which is the potential's less what the bare slabs gain in DFT. Band edges are those of the unstrained bulk crystals in HSE06, plus any spin–orbit shift from r²SCAN in VASP, lined up by the atoms' potentials in each slab's middle, and followed to the interface along any field there.", "check_against_measurements": {"summary": "The valence offsets were compared with published measurements on 103 pairs, whatever face was measured, and the conduction offsets on 40, many of them derived from measured gaps. They were 0.91 and 0.93 eV off (root mean square). Half of the valence offsets were within 0.38 eV, but 19 missed by over 1 eV, and the worst by 3.9 eV. Sorted afterwards, those with a face that is said to be made neutral by a partly filled plane, or with a warning of a field, did no better than predicting no change, and those with a gap of over 6 eV were about 1.2 eV off. The work and the dipole are unchecked. About a fifth of the library was added after this comparison: most of its magnets, ordered alloys and semimetals, every crystal of over 24 atoms, and those with Pr, Nd or a noble gas.", "properties": {"valence offset": {"bar": "missed, with a mean error in a change of 0.92 eV, against a bar of 0.35 and 1.76 for predicting no change", "least_change_taken_as_resolved": "0.95 eV"}, "conduction offset": {"bar": "missed, with a mean error in a change of 0.70 eV, against a bar of 0.35 and 1.42 for predicting no change", "least_change_taken_as_resolved": "0.95 eV"}}}, "known_limit": "Our DFT code often warns that a k-mesh, which is shifted off Γ, lacks the crystal's symmetry. For 107 bulk crystals with that warning, the HSE06 gaps were within 0.1 eV of VASP's. Its effect on the slabs is untested.", "warnings": ["Nothing tests how far the two crystals would react in time, or whether this interface could be grown. Other faces, endings or oxygen contents can give very different values."], "caution": "Some of these results are doubtful; see the notes after them.", "substrate": {"formula": "KN3", "space_group": "I4/mcm", "lattice_lengths_A": [6.058, 6.058, 6.907], "face": "(001)", "cells_in_the_ending": 1, "outer_planes_before_relaxing": "N₃, K₂ at 1.7 Å (the cut goes through a plane of N₆, and leaves it partly filled, with N₃)", "on_the_relaxed_bare_face": "each element's outermost atom lies at a depth of 0.0 Å for N and 1.4 Å for K", "hse06_gap_eV": 5.52, "r2scan_rvv10_gap_without_spin_orbit_coupling_eV": 4.62, "spin_orbit_coupling_included": false, "bare_ionisation_energy_eV": 6.9, "bare_electron_affinity_eV": 1.38}, "film": {"formula": "Si", "space_group": "Fd-3m", "lattice_lengths_A": [5.431, 5.431, 5.431], "face": "(100)", "cells_in_the_ending": 1, "outer_planes_before_relaxing": "Si, Si at 1.4 Å, Si at 2.7 Å", "note": "The lattice lengths are the unstrained crystal's, and the bare levels the strained film's.", "hse06_gap_eV": 1.12, "r2scan_rvv10_gap_without_spin_orbit_coupling_eV": 0.72, "spin_orbit_coupling_included": false, "bare_ionisation_energy_eV": 5.24, "bare_electron_affinity_eV": 4.13}, "fit": "5 cells of Si(100) on 2 of KN₃(001), with [01-3] along [1-10], in 73.4 Å² and 191 atoms; the film is strained by −0.2% and −0.2% in the plane and +0.2% along its normal", "values": {"valence_offset_eV": 2.06, "conduction_offset_eV": -2.35, "work_of_separation_J_per_m2": 0.82, "shortest_distance_across_A": 1.76, "interface_dipole_eV": 0.4, "alignment": "straddling (type I), with the lower conduction edge in Si and the higher valence edge in Si"}, "standard_errors": {}, "definitions": {"valence_offset_eV": "The film's valence edge less the substrate's.", "conduction_offset_eV": "The film's conduction edge less the substrate's.", "work_of_separation_J_per_m2": "The energy to part the interface into two relaxed slabs, with the film still strained.", "shortest_distance_across_A": "The shortest distance between an atom of the substrate and one of the film.", "interface_dipole_eV": "How far joining raises the film's levels against the substrate's, from where a common vacuum level puts them."}, "search": ["the learned potential PET-MAD, with D3's dispersion, relaxed 32 placings, and has a work of separation of 0.91 J/m² for this one", "KN₃ ends, before relaxing and in one cell of its face, in N₃, K₂ at 1.7 Å (the cut goes through a plane of N₆, and leaves it partly filled, with N₃)", "Si ends, before relaxing and in one cell of its face, in Si, Si at 1.4 Å, Si at 2.7 Å", "the far face of Si, away from the interface, is capped with hydrogen, which the count of atoms includes"], "other_endings": [], "bonding": "shortest distance across 1.76 Å (Si–N, the film's atom first); contacts within 1.17 times their covalent radii and 0.7 Å of both atoms' shortest: Si–N 4.1 per nm² at 1.76–1.86 Å, Si–K 1.4 per nm² at 3.26 Å", "structure": {"cell_A": [[6.058, 6.058, 0.0], [-6.058, 6.058, 0.0], [0.0, 0.0, 60.48]], "symbols": "N N N K K N N N N N N K K N N N N N N K K N N N N N N K K N N N N N N K K N N N N N N K K N N N N N N K K N N N N N N K K N N N N N N K K N N N N N N K K N N N N N N K K N N N N N N K K N N N Si Si Si Si Si Si Si Si Si Si Si Si Si Si Si Si Si H H Si Si Si Si Si Si Si Si Si Si Si Si Si Si Si Si Si H H Si Si Si Si Si Si Si Si Si Si Si Si Si Si Si Si Si H H Si Si Si Si Si Si Si Si Si Si Si Si Si Si Si Si Si H H Si Si Si Si Si Si Si Si Si Si Si Si Si Si Si Si Si H H", "substrate_atoms": 96, "positions_from_the_learned_potential_A": [[0.01, 3.03, 7.69], [-0.83, 9.92, 7.68], [0.84, 2.2, 7.7], [-3.02, 9.09, 9.11], [6.06, 6.06, 9.11], [3.03, 6.06, 10.91], [-0.0, 3.03, 10.82], [-3.86, 6.89, 10.91], [3.86, 5.23, 10.9], [-0.83, 8.25, 10.82], [0.83, 3.86, 10.82], [0.0, 0.0, 12.63], [3.03, 3.03, 12.63], [0.0, 3.03, 14.37], [-3.03, 6.06, 14.37], [-0.84, 9.92, 14.37], [0.84, 2.19, 14.37], [2.19, 5.22, 14.37], [-2.19, 6.89, 14.37], [3.03, 3.03, 16.1], [0.0, 0.0, 16.1], [-3.03, 6.06, 17.82], [0.0, 3.03, 17.82], [-3.86, 6.89, 17.82], [3.86, 5.22, 17.82], [-0.84, 8.25, 17.82], [0.84, 3.86, 17.82], [0.0, 0.0, 19.55], [3.03, 3.03, 19.55], [0.0, 3.03, 21.28], [-3.03, 6.06, 21.28], [-0.84, 9.92, 21.28], [0.84, 2.19, 21.28], [2.19, 5.22, 21.28], [-2.19, 6.89, 21.28], [-3.04, 9.08, 22.99], [-6.04, 6.07, 23.01], [-3.04, 6.07, 24.81], [-0.04, 3.03, 24.83], [-3.86, 6.9, 24.9], [3.87, 5.26, 24.67], [-0.87, 8.29, 24.89], [0.79, 3.86, 24.75], [5.99, 6.07, 26.52], [3.03, 3.27, 26.46], [-3.35, 6.31, 28.08], [1.6, 5.1, 28.37], [-3.89, 7.38, 28.28], [0.01, 9.09, 7.69], [-0.83, 3.86, 7.68], [0.84, 8.26, 7.7], [-3.02, 3.03, 9.11], [-0.0, 6.06, 9.11], [-3.03, 6.06, 10.91], [-0.0, 9.09, 10.82], [2.2, 6.89, 10.91], [-2.2, 5.23, 10.9], [-0.83, 2.2, 10.82], [0.83, 9.92, 10.82], [0.0, 6.06, 12.63], [-3.03, 3.03, 12.63], [0.0, 9.09, 14.37], [3.03, 6.06, 14.37], [-0.84, 3.86, 14.37], [0.84, 8.25, 14.37], [-3.86, 5.22, 14.37], [3.86, 6.89, 14.37], [3.03, 9.09, 16.1], [0.0, 6.06, 16.1], [3.03, 6.06, 17.82], [0.0, 9.09, 17.82], [2.19, 6.89, 17.82], [-2.19, 5.22, 17.82], [-0.84, 2.19, 17.82], [0.84, 9.92, 17.82], [0.0, 6.06, 19.55], [3.03, 9.09, 19.55], [0.0, 9.09, 21.28], [3.03, 6.06, 21.28], [-0.84, 3.86, 21.28], [0.84, 8.25, 21.28], [-3.86, 5.22, 21.28], [3.86, 6.89, 21.28], [-3.04, 3.05, 23.02], [-0.03, 6.06, 22.98], [3.0, 6.06, 24.66], [-0.02, 9.1, 24.92], [2.14, 6.86, 24.65], [-2.21, 5.23, 24.73], [-0.86, 2.19, 24.91], [0.83, 9.91, 24.95], [-0.08, 6.08, 26.51], [2.93, 8.69, 26.6], [2.64, 5.71, 27.88], [-2.85, 5.31, 27.85], [3.86, 5.78, 28.3], [-3.61, 7.41, 51.42], [1.53, 3.07, 50.13], [3.35, 3.67, 48.77], [-2.07, 7.92, 47.41], [-3.89, 7.31, 46.05], [1.56, 3.07, 44.69], [3.38, 3.68, 43.33], [-2.07, 7.92, 41.97], [-3.89, 7.31, 40.61], [1.56, 3.07, 39.25], [3.38, 3.68, 37.89], [-2.07, 7.92, 36.53], [-3.89, 7.31, 35.16], [1.5, 3.03, 33.84], [3.41, 3.6, 32.66], [-2.0, 8.07, 31.06], [1.93, 1.95, 30.01], [-4.14, 7.24, 52.8], [-2.22, 7.88, 51.64], [4.87, 6.2, 51.42], [3.95, 7.91, 50.13], [-0.28, 2.46, 48.77], [0.35, 0.65, 47.41], [4.59, 6.1, 46.05], [3.98, 7.92, 44.69], [-0.26, 2.47, 43.33], [0.35, 0.65, 41.97], [4.59, 6.1, 40.61], [3.98, 7.92, 39.25], [-0.26, 2.47, 37.89], [0.35, 0.65, 36.53], [4.59, 6.1, 35.16], [3.93, 7.91, 33.79], [-0.34, 2.45, 32.41], [0.21, 0.62, 30.98], [4.6, 5.29, 29.84], [4.34, 6.02, 52.8], [0.2, 0.61, 51.64], [-2.4, 3.78, 51.42], [-3.32, 5.49, 50.13], [-1.5, 6.1, 48.77], [-0.86, 4.29, 47.41], [-2.68, 3.68, 46.05], [-3.29, 5.5, 44.69], [-1.47, 6.1, 43.33], [-0.86, 4.28, 41.97], [-2.68, 3.68, 40.61], [-3.29, 5.5, 39.25], [-1.47, 6.1, 37.89], [-0.86, 4.28, 36.53], [-2.68, 3.68, 35.16], [-3.23, 5.52, 33.77], [-1.43, 6.14, 32.34], [-0.85, 4.28, 30.97], [-2.49, 3.1, 29.79], [-2.93, 3.6, 52.8], [-1.01, 4.24, 51.64], [0.02, 8.62, 51.42], [-0.89, 10.34, 50.13], [0.93, 10.94, 48.77], [1.56, 9.13, 47.41], [-0.26, 8.52, 46.05], [-0.86, 10.34, 44.69], [0.96, 10.95, 43.33], [1.56, 9.13, 41.97], [-0.26, 8.52, 40.61], [-0.86, 10.34, 39.25], [0.96, 10.95, 37.89], [1.56, 9.13, 36.53], [-0.26, 8.52, 35.16], [-0.79, 10.36, 33.84], [1.0, 11.0, 32.42], [1.52, 9.24, 30.95], [-0.46, 9.1, 29.51], [-0.5, 8.45, 52.8], [1.42, 9.09, 51.64], [1.24, 4.99, 51.42], [0.32, 6.7, 50.13], [2.14, 7.31, 48.77], [2.77, 5.5, 47.41], [0.96, 4.89, 46.05], [0.35, 6.71, 44.69], [2.17, 7.31, 43.33], [2.77, 5.5, 41.97], [0.96, 4.89, 40.61], [0.35, 6.71, 39.25], [2.17, 7.31, 37.89], [2.77, 5.5, 36.53], [0.96, 4.89, 35.16], [0.35, 6.71, 33.77], [2.13, 7.38, 32.36], [2.82, 5.38, 31.32], [1.32, 4.31, 29.92], [0.71, 4.81, 52.8], [2.63, 5.46, 51.64]], "relaxed_positions_A": [[0.01, 3.03, 7.69], [-0.83, 9.92, 7.68], [0.84, 2.2, 7.7], [-3.02, 9.09, 9.11], [6.06, 6.06, 9.11], [3.03, 6.06, 10.91], [-0.0, 3.03, 10.82], [-3.86, 6.89, 10.91], [3.86, 5.23, 10.9], [-0.83, 8.25, 10.82], [0.83, 3.86, 10.82], [0.0, 0.0, 12.63], [3.03, 3.03, 12.63], [0.0, 3.03, 14.37], [-3.03, 6.06, 14.37], [-0.84, 9.92, 14.37], [0.84, 2.19, 14.37], [2.19, 5.22, 14.37], [-2.19, 6.89, 14.37], [3.03, 3.03, 16.1], [0.0, 0.0, 16.1], [-3.03, 6.06, 17.82], [0.0, 3.03, 17.82], [-3.86, 6.89, 17.82], [3.86, 5.22, 17.82], [-0.84, 8.25, 17.82], [0.84, 3.86, 17.82], [0.0, 0.0, 19.55], [3.03, 3.03, 19.55], [0.0, 3.03, 21.28], [-3.03, 6.06, 21.28], [-0.84, 9.92, 21.28], [0.84, 2.19, 21.28], [2.19, 5.22, 21.28], [-2.19, 6.89, 21.28], [-3.03, 9.06, 23.01], [-6.02, 6.06, 23.03], [-3.02, 6.06, 24.76], [-0.02, 3.0, 24.82], [-3.85, 6.89, 24.88], [3.89, 5.23, 24.63], [-0.84, 8.26, 24.78], [0.81, 3.83, 24.74], [6.05, 6.01, 26.56], [3.08, 3.26, 26.49], [-3.33, 6.28, 28.05], [1.6, 5.03, 28.26], [-3.88, 7.33, 28.26], [0.01, 9.09, 7.69], [-0.83, 3.86, 7.68], [0.84, 8.26, 7.7], [-3.02, 3.03, 9.11], [-0.0, 6.06, 9.11], [-3.03, 6.06, 10.91], [-0.0, 9.09, 10.82], [2.2, 6.89, 10.91], [-2.2, 5.23, 10.9], [-0.83, 2.2, 10.82], [0.83, 9.92, 10.82], [0.0, 6.06, 12.63], [-3.03, 3.03, 12.63], [0.0, 9.09, 14.37], [3.03, 6.06, 14.37], [-0.84, 3.86, 14.37], [0.84, 8.25, 14.37], [-3.86, 5.22, 14.37], [3.86, 6.89, 14.37], [3.03, 9.09, 16.1], [0.0, 6.06, 16.1], [3.03, 6.06, 17.82], [0.0, 9.09, 17.82], [2.19, 6.89, 17.82], [-2.19, 5.22, 17.82], [-0.84, 2.19, 17.82], [0.84, 9.92, 17.82], [0.0, 6.06, 19.55], [3.03, 9.09, 19.55], [0.0, 9.09, 21.28], [3.03, 6.06, 21.28], [-0.84, 3.86, 21.28], [0.84, 8.25, 21.28], [-3.86, 5.22, 21.28], [3.86, 6.89, 21.28], [-3.02, 3.04, 23.04], [-0.02, 6.05, 22.98], [3.03, 6.02, 24.59], [0.02, 9.07, 24.83], [2.16, 6.82, 24.55], [-2.19, 5.24, 24.64], [-0.85, 2.17, 24.9], [0.87, 9.88, 24.89], [-0.09, 6.04, 26.5], [2.94, 8.46, 26.67], [2.6, 5.75, 27.77], [-2.83, 5.27, 27.8], [3.82, 5.86, 28.19], [-3.63, 7.48, 51.34], [1.51, 3.14, 50.05], [3.33, 3.74, 48.69], [-2.1, 7.99, 47.33], [-3.91, 7.38, 45.98], [1.54, 3.14, 44.62], [3.36, 3.75, 43.26], [-2.1, 7.99, 41.89], [-3.91, 7.38, 40.53], [1.54, 3.14, 39.17], [3.36, 3.75, 37.81], [-2.1, 7.99, 36.45], [-3.91, 7.38, 35.09], [1.47, 3.1, 33.75], [3.4, 3.65, 32.59], [-2.0, 8.11, 31.01], [1.93, 1.94, 29.97], [-4.16, 7.3, 52.72], [-2.24, 7.95, 51.56], [4.85, 6.27, 51.34], [3.93, 7.98, 50.05], [-0.31, 2.53, 48.69], [0.33, 0.72, 47.33], [4.57, 6.17, 45.98], [3.96, 7.99, 44.62], [-0.28, 2.53, 43.26], [0.33, 0.72, 41.89], [4.57, 6.17, 40.53], [3.96, 7.99, 39.17], [-0.28, 2.53, 37.81], [0.33, 0.72, 36.45], [4.57, 6.17, 35.09], [3.91, 7.99, 33.71], [-0.36, 2.49, 32.33], [0.17, 0.65, 30.9], [4.56, 5.32, 29.75], [4.32, 6.09, 52.72], [0.18, 0.68, 51.56], [-2.42, 3.85, 51.34], [-3.34, 5.56, 50.05], [-1.52, 6.16, 48.69], [-0.88, 4.35, 47.33], [-2.7, 3.75, 45.98], [-3.31, 5.56, 44.62], [-1.49, 6.17, 43.26], [-0.88, 4.35, 41.89], [-2.7, 3.75, 40.53], [-3.31, 5.56, 39.17], [-1.49, 6.17, 37.81], [-0.88, 4.35, 36.45], [-2.7, 3.75, 35.09], [-3.26, 5.59, 33.69], [-1.45, 6.18, 32.27], [-0.85, 4.35, 30.89], [-2.5, 3.12, 29.8], [-2.95, 3.67, 52.72], [-1.03, 4.31, 51.56], [0.0, 8.69, 51.34], [-0.92, 10.41, 50.05], [0.91, 11.01, 48.69], [1.54, 9.2, 47.33], [-0.28, 8.59, 45.98], [-0.88, 10.41, 44.62], [0.93, 11.02, 43.26], [1.54, 9.2, 41.89], [-0.28, 8.59, 40.53], [-0.88, 10.41, 39.17], [0.93, 11.02, 37.81], [1.54, 9.2, 36.45], [-0.28, 8.59, 35.09], [-0.81, 10.43, 33.78], [0.97, 11.05, 32.34], [1.46, 9.29, 30.88], [-0.49, 9.14, 29.44], [-0.53, 8.52, 52.72], [1.39, 9.16, 51.56], [1.21, 5.06, 51.34], [0.3, 6.77, 50.05], [2.12, 7.38, 48.69], [2.75, 5.57, 47.33], [0.93, 4.96, 45.98], [0.33, 6.78, 44.62], [2.14, 7.38, 43.26], [2.75, 5.56, 41.89], [0.93, 4.96, 40.53], [0.33, 6.78, 39.17], [2.14, 7.38, 37.81], [2.75, 5.56, 36.45], [0.93, 4.96, 35.09], [0.32, 6.78, 33.7], [2.11, 7.42, 32.29], [2.8, 5.42, 31.27], [1.33, 4.31, 29.84], [0.69, 4.88, 52.72], [2.61, 5.52, 51.56]], "largest_force_eV_per_A": 0.06}, "notes_on_the_results": {"warnings": ["KN₃'s bare levels, and so the dipole, are those of its partly filled plane, and may be far from a real surface's. So may the line-up, where the crystals hardly bond.", "The joined cell has rearranged, moving an atom of N in KN₃ by 1.7 Å, and another search could end elsewhere."]}, "run_times": ["structure search with the learned potential PET-MAD and D3 (191 atoms): 359 s on 16 vCPUs (AMD EPYC).", "r²SCAN+rVV10 potentials and edges of a bulk crystal in our DFT code, 2 runs (2 to 8 atoms): 4 to 5 s each on 16 vCPUs (AMD EPYC, Intel Xeon).", "HSE06 band edges of a bulk crystal in our DFT code, 2 runs (2 to 8 atoms): 6 to 11 s each on 16 vCPUs (AMD EPYC, Intel Xeon).", "r²SCAN+rVV10 relaxation of a slab in our DFT code, 3 runs (95 to 191 atoms): 89 to 416 s each on 16 vCPUs (Intel Xeon).", "r²SCAN+rVV10 single point of a slab in our DFT code, 3 runs (95 to 191 atoms): 99 to 302 s each on 16 vCPUs (Intel Xeon)."]}